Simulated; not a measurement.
{"series": "Selective deposition: each precursor on a layer of Hacac [acetylacetone (enol)] on amorphous Al₂O₃ with 7.2 OH per nm²", "what_changes": "the precursor", "about": "These values are gathered from the members' own records, and the series may have further members that aren't given here. A pair of members is compared in the methods that have both. The methods disagree on it if two put it in opposite orders, each by more than any stated margin, and it's otherwise too close to tell if one is within that margin. Signs are counted likewise. A percentage is null where the mean size is within the margin. Agreement between methods doesn't show that they're right.", "quantities": [{"quantity": "the whole precursor's adsorption energy on the full layer, in eV", "methods_and_checks": ["Plane-wave PAW DFT on slabs in the DFT code. Learned potentials proposed the structures, r²SCAN+rVV10 converged them, and any other method is a single point on those. Energies have no zero-point terms. Each member has the fastest of its searched reactions, by transition-state theory at 250 °C and 10 Pa, so the sort can change along the series. A product can fall back until its by-product leaves, or until a further step uses it up, which is assumed to take a second. An H atom that splits off an arriving molecule on a metal is assumed not to return. The layer is one packing in a small periodic cell, on an ideal slab, and a missing molecule repeats in every cell. A real layer has a range of gaps, and boundaries and dirt, and can spread aside to make room. A co-reactant can also change it, as by hydrolysing a silane's remaining ligands. So these numbers don't say whether a real film grows. No barrier in a layer has been checked against a measurement. Forty cases on layers were searched again, from another seed and with twice the effort. In r²SCAN+rVV10, 76 bound states moved by 0.06 eV on average (5% of the binding), and three were lower by 0.2 to 0.9 eV. 126 reactions' tops moved by 0.15 eV (13% of their mean distance from the gas's level): 12 were lower by 0.2 to 1.3 eV, and 14 higher by 0.2 to 1.0. So the fastest rate at 250 °C moved over a hundredfold on 17 of 75 faces. Both searches share their potentials and their rules for sites, and can miss the same path. These are calculated steps on ideal slabs, and no forecast of whether or where a film grows, even where the methods agree. A rule that we built on such steps called 22 of 50 published cases of selective deposition rightly (44%), where always saying “no selectivity” gets 25."], "members": [{"member": "AlMe₂(OiPr) [isopropoxodimethylaluminium]", "rev-vdW-DF2": -1.43, "optB88-vdW": -1.74, "HSE06-D3(BJ)": -1.57, "ωB97M-V": -1.66}, {"member": "Mo(CO)₆ [hexacarbonylmolybdenum]", "r²SCAN+rVV10": -0.49, "rev-vdW-DF2": -0.36, "optB88-vdW": -0.67, "HSE06-D3(BJ)": -0.5, "ωB97M-V": -0.53}, {"member": "Mo(MeCp)(CO)₂(NO) [dicarbonyl(methylcyclopentadienyl)(nitrosyl)molybdenum]", "r²SCAN+rVV10": -0.64, "rev-vdW-DF2": -0.54, "optB88-vdW": -0.78, "HSE06-D3(BJ)": -0.65}, {"member": "Mo(NtBu)₂(NMe₂)₂ [bis(tert-butylimido)bis(dimethylamido)molybdenum]", "r²SCAN+rVV10": -0.79, "rev-vdW-DF2": -0.76, "HSE06-D3(BJ)": -0.84, "ωB97M-V": -0.91}, {"member": "MoCl₅ [molybdenum pentachloride]", "note": "It's held by a transfer of charge, with no bond, and so this depends on its coverage.", "r²SCAN+rVV10": -0.91, "rev-vdW-DF2": -0.81, "optB88-vdW": -1.07, "HSE06-D3(BJ)": -0.97}, {"member": "MoOCl₄ [tetrachlorooxomolybdenum]", "note": "It's held by a transfer of charge, with no bond, and so this depends on its coverage.", "r²SCAN+rVV10": -0.93, "rev-vdW-DF2": -0.78, "optB88-vdW": -1.06, "HSE06-D3(BJ)": -1.02}, {"member": "MoOF₄ [tetrafluorooxomolybdenum]", "r²SCAN+rVV10": -0.69, "rev-vdW-DF2": -0.54, "optB88-vdW": -0.74, "HSE06-D3(BJ)": -0.62}, {"member": "MoO₂(acac)₂ [bis(acetylacetonato)dioxomolybdenum]", "r²SCAN+rVV10": -0.76, "rev-vdW-DF2": -0.71, "optB88-vdW": -1.05, "HSE06-D3(BJ)": -0.85}, {"member": "MoO₂Br₂ [dibromodioxomolybdenum]", "r²SCAN+rVV10": -0.5, "rev-vdW-DF2": -0.43, "optB88-vdW": -0.62, "HSE06-D3(BJ)": -0.59}, {"member": "MoO₂Cl₂ [dichlorodioxomolybdenum]", "r²SCAN+rVV10": -0.42, "rev-vdW-DF2": -0.35, "optB88-vdW": -0.53, "HSE06-D3(BJ)": -0.46}, {"member": "Ru(tmm)(CO)₃ [tricarbonyl(trimethylenemethane)ruthenium]", "r²SCAN+rVV10": -0.57, "rev-vdW-DF2": -0.5, "optB88-vdW": -0.73, "HSE06-D3(BJ)": -0.58, "ωB97M-V": -0.65}, {"member": "WCl₅ [tungsten pentachloride]", "r²SCAN+rVV10": -0.67, "rev-vdW-DF2": -0.67, "optB88-vdW": -0.9, "HSE06-D3(BJ)": -0.74}]}, {"quantity": "the energy of the fastest reaction's top on the full layer, from the reactants, in eV"}, {"quantity": "the whole precursor's adsorption energy on the layer with one molecule missing, in eV", "methods_and_checks": ["Plane-wave PAW DFT on slabs in the DFT code. Learned potentials proposed the structures, r²SCAN+rVV10 converged them, and any other method is a single point on those. Energies have no zero-point terms. Each member has the fastest of its searched reactions, by transition-state theory at 250 °C and 10 Pa, so the sort can change along the series. A product can fall back until its by-product leaves, or until a further step uses it up, which is assumed to take a second. An H atom that splits off an arriving molecule on a metal is assumed not to return. The layer is one packing in a small periodic cell, on an ideal slab, and a missing molecule repeats in every cell. A real layer has a range of gaps, and boundaries and dirt, and can spread aside to make room. A co-reactant can also change it, as by hydrolysing a silane's remaining ligands. So these numbers don't say whether a real film grows. No barrier in a layer has been checked against a measurement. Forty cases on layers were searched again, from another seed and with twice the effort. In r²SCAN+rVV10, 76 bound states moved by 0.06 eV on average (5% of the binding), and three were lower by 0.2 to 0.9 eV. 126 reactions' tops moved by 0.15 eV (13% of their mean distance from the gas's level): 12 were lower by 0.2 to 1.3 eV, and 14 higher by 0.2 to 1.0. So the fastest rate at 250 °C moved over a hundredfold on 17 of 75 faces. Both searches share their potentials and their rules for sites, and can miss the same path. These are calculated steps on ideal slabs, and no forecast of whether or where a film grows, even where the methods agree. A rule that we built on such steps called 22 of 50 published cases of selective deposition rightly (44%), where always saying “no selectivity” gets 25."], "members": [{"member": "AlMe₂(OiPr) [isopropoxodimethylaluminium]", "note": "The full layer's own pose binds less well without the missing molecule.", "r²SCAN+rVV10": -1.47, "rev-vdW-DF2": -1.09, "optB88-vdW": -1.44, "ωB97M-V": -1.58}, {"member": "Mo(CO)₆ [hexacarbonylmolybdenum]", "r²SCAN+rVV10": -0.5, "rev-vdW-DF2": -0.38, "optB88-vdW": -0.65, "HSE06-D3(BJ)": -0.53, "ωB97M-V": -0.54}, {"member": "Mo(MeCp)(CO)₂(NO) [dicarbonyl(methylcyclopentadienyl)(nitrosyl)molybdenum]", "r²SCAN+rVV10": -0.67, "rev-vdW-DF2": -0.58, "optB88-vdW": -0.86, "HSE06-D3(BJ)": -0.67, "ωB97M-V": -0.74}, {"member": "Mo(NtBu)₂(NMe₂)₂ [bis(tert-butylimido)bis(dimethylamido)molybdenum]", "r²SCAN+rVV10": -1.08, "rev-vdW-DF2": -0.92, "optB88-vdW": -1.47, "HSE06-D3(BJ)": -1.1, "ωB97M-V": -1.25}, {"member": "MoCl₅ [molybdenum pentachloride]", "note": "The full layer's own pose binds less well without the missing molecule.", "r²SCAN+rVV10": -0.75, "rev-vdW-DF2": -0.62, "optB88-vdW": -0.92, "HSE06-D3(BJ)": -0.74}, {"member": "MoOCl₄ [tetrachlorooxomolybdenum]", "note": "The full layer's own pose binds less well without the missing molecule.", "r²SCAN+rVV10": -0.76, "rev-vdW-DF2": -0.66, "optB88-vdW": -0.93, "HSE06-D3(BJ)": -0.71}, {"member": "MoOF₄ [tetrafluorooxomolybdenum]", "r²SCAN+rVV10": -1.29, "rev-vdW-DF2": -0.98, "optB88-vdW": -1.23, "HSE06-D3(BJ)": -1.16}, {"member": "MoO₂(acac)₂ [bis(acetylacetonato)dioxomolybdenum]", "r²SCAN+rVV10": -1.1, "rev-vdW-DF2": -0.95, "optB88-vdW": -1.39, "HSE06-D3(BJ)": -1.11, "ωB97M-V": -1.22}, {"member": "MoO₂Br₂ [dibromodioxomolybdenum]", "r²SCAN+rVV10": -1.1, "rev-vdW-DF2": -0.8, "optB88-vdW": -1.07, "HSE06-D3(BJ)": -1.25, "ωB97M-V": -1.25}, {"member": "MoO₂Cl₂ [dichlorodioxomolybdenum]", "note": "It binds more strongly beyond a barrier to its entry.", "r²SCAN+rVV10": -0.39, "rev-vdW-DF2": -0.3, "optB88-vdW": -0.47, "HSE06-D3(BJ)": -0.47}, {"member": "Ru(tmm)(CO)₃ [tricarbonyl(trimethylenemethane)ruthenium]", "r²SCAN+rVV10": -0.46, "rev-vdW-DF2": -0.36, "optB88-vdW": -0.61, "HSE06-D3(BJ)": -0.47, "ωB97M-V": -0.52}, {"member": "WCl₅ [tungsten pentachloride]", "r²SCAN+rVV10": -1.31, "rev-vdW-DF2": -0.95, "optB88-vdW": -1.28, "HSE06-D3(BJ)": -1.32}]}, {"quantity": "the energy of the fastest reaction's top on the layer with one molecule missing, from the reactants, in eV"}]}